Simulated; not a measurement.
{"material": "P6₃/mmc Ti₂AlC(0001) on Fm-3m HfO₂(111)", "family": "metals on semiconductors and insulators", "design": {"substrate": "HfO2 Fm-3m", "film": "Ti2AlC", "fit": 1}, "method": "One abrupt interface between two stoichiometric slabs in vacuum, at 0 K, with the film strained to the substrate. Indices are on the axes of each space group's standard setting. Each crystal was relaxed beforehand in r²SCAN+rVV10 in VASP. The learned potential PET-MAD ranked its faces and endings, and with D3 chose the arrangement, and but for magnetic metals and some other magnets set the film's thinning and inner displacements and each slab's far face, which DFT holds as they are. r²SCAN+rVV10 in our DFT code (PAW, 480 eV, dipole correction) relaxed up to 6 Å on each side of the interface, and the same atoms of each slab alone, for up to three pairs of endings. The values are those of the pair with the highest work of separation less the cost of its two cuts, which is the potential's less what the bare slabs gain in DFT. Band edges are those of the unstrained bulk crystals in HSE06, plus any spin–orbit shift from r²SCAN in VASP, lined up by the atoms' potentials in each slab's middle, and followed to the interface along any field there.", "check_against_measurements": {"summary": "The barriers were compared with published measurements on 249 pairs, whatever face was measured and with a pair's two barriers related by its measured gap, and were 0.45 eV off for electrons and 0.53 for holes (root mean square), with the largest misses on wide gaps. Their differences between two substrates under one metal beat predicting none, though for electrons only narrowly without the gaps of over 5 eV, but those between two metals on one substrate didn't: they were 0.44 eV off against 0.38, though 70% of those measured at 0.2 eV or more had the right sign. The works were compared with those of 62 pairs, mostly from liquid drops on ceramics or glass and then raised by 28% (the median by which the solid metals' calculated surface energies exceed their liquids' measured surface tensions), and were 0.76 J/m² too high on average, most of all on nitrides, SiC and diamond, and their differences were worse than predicting none (1.04 against 0.54 J/m²). The dipole is unchecked. Where two metals' barriers were calculated to differ by 0.65 eV or more, the measured difference was typically a third of that, so a ranking of metals is the calculation's, and may not hold in real contacts. The 25 electron barriers that were calculated at 0.6 eV or less, with 1.5 eV or more for holes, were 0.5 eV too low on average. About a fifth of the library was added after this comparison: most of its magnets, ordered alloys and semimetals, every crystal of over 24 atoms, and those with Pr, Nd or a noble gas. Eleven electron barriers with those metals, seven of them Cr's, were then 0.77 eV off, or 0.43 without Cr on BN, which was 2.2 eV too low. Three more were stopped unfinished.", "properties": {"electron barrier": {"bar": "missed, with an error in a change of substrate of 0.63 eV, against a bar of 0.40 and 1.31 for predicting no change", "least_change_taken_as_resolved": "0.65 eV"}, "hole barrier": {"bar": "missed, with an error in a change of substrate of 0.80 eV, against a bar of 0.40 and 1.71 for predicting no change", "least_change_taken_as_resolved": "0.8 eV"}}, "failed": {"a barrier's change between two metals on one substrate": "an error of 0.44 eV, against a bar of 0.40 and 0.38 for predicting no change", "work of separation": "an error in a change of 1.04 J/m², against a bar of 0.45 and 0.54 for predicting no change"}}, "known_limit": "Against measurements of liquid metals on crystals with a gap, this method's works of separation did worse than predicting no change. They are those of ideal, clean faces, and can be many times the measured ones, above all on diamond, SiC and nitrides. Our DFT code often warns that a k-mesh, which is shifted off Γ, lacks the crystal's symmetry. For 107 bulk crystals with that warning, the HSE06 gaps were within 0.1 eV of VASP's. Its effect on the slabs is untested.", "warnings": ["Nothing tests how far the two crystals would react in time, or whether this interface could be grown. Other faces, endings or oxygen contents can give very different values."], "substrate": {"formula": "HfO2", "space_group": "Fm-3m", "lattice_lengths_A": [5.038, 5.038, 5.038], "face": "(111)", "cells_in_the_ending": 1, "outer_planes_before_relaxing": "O, Hf at 0.7 Å, O at 1.5 Å, O at 2.9 Å", "on_the_relaxed_bare_face": "each element's outermost atom lies at a depth of 0.0 Å for O and 0.8 Å for Hf", "hse06_gap_eV": 5.43, "r2scan_rvv10_gap_without_spin_orbit_coupling_eV": 4.29, "spin_orbit_coupling_included": true, "bare_ionisation_energy_eV": 7.87, "bare_electron_affinity_eV": 2.43}, "film": {"formula": "Ti2AlC", "space_group": "P6_3/mmc", "lattice_lengths_A": [3.052, 3.052, 13.682], "face": "(0001)", "cells_in_the_ending": 1, "outer_planes_before_relaxing": "Ti, C at 1.1 Å, Ti at 2.3 Å", "on_the_relaxed_bare_face": "each element's outermost atom lies at a depth of 0.0 Å for Ti, 1.1 Å for C and 4.5 Å for Al", "note": "The lattice lengths are the unstrained crystal's, and the bare levels the strained film's.", "bare_work_function_eV": 4.82}, "fit": "4 cells of Ti₂AlC(0001) on 3 of HfO₂(111), with [2-1-10] along [1-21], in 33.0 Å² and 95 atoms; the film is strained by +1.1% and +1.1% in the plane and −0.5% along its normal", "values": {"electron_barrier_eV": 1.14, "hole_barrier_eV": 4.3, "work_of_separation_J_per_m2": 2.19, "shortest_distance_across_A": 2.08, "interface_dipole_eV": 1.25}, "standard_errors": {}, "definitions": {"electron_barrier_eV": "The substrate's conduction edge less the Fermi level.", "hole_barrier_eV": "The Fermi level less the substrate's valence edge.", "work_of_separation_J_per_m2": "The energy to part the interface into two relaxed slabs, with the film still strained.", "shortest_distance_across_A": "The shortest distance between an atom of the substrate and one of the film.", "interface_dipole_eV": "How far joining raises the film's levels against the substrate's, from where a common vacuum level puts them."}, "search": ["the learned potential PET-MAD, with D3's dispersion, relaxed 32 placings of 2 pairs of endings, and has a work of separation of 2.95 J/m² for this one", "HfO₂ ends, before relaxing and in one cell of its face, in O, Hf at 0.7 Å, O at 1.5 Å, O at 2.9 Å", "Ti₂AlC ends, before relaxing and in one cell of its face, in Ti, C at 1.1 Å, Ti at 2.3 Å"], "other_endings": ["in the same DFT with Ti₂AlC ending in Al, Ti at 2.3 Å, which ranks 1.17 J/m² behind: electron barrier 0.59 eV, hole barrier 4.84 eV, dipole +1.28 eV and work of separation 1.01 J/m², with a bare work function of 4.30 eV for Ti₂AlC and Al–O nearest across (its joined cell's furthest atom, of O, moved 0.45 Å)"], "bonding": "shortest distance across 2.08 Å (Ti–O, the film's atom first); contacts within 1.17 times their covalent radii and 0.7 Å of both atoms' shortest: Ti–O 21.2 per nm² at 2.08–2.62 Å, Ti–Hf 9.1 per nm² at 2.87–3.01 Å", "structure": {"cell_A": [[0.0, 6.17, 0.0], [-5.344, -3.085, 0.0], [0.0, 0.0, 46.08]], "symbols": "O Hf O O Hf O O Hf O O Hf O O Hf O O Hf O O Hf O O Hf O O Hf O O Hf O O Hf O O Hf O O Hf O O Hf O O Hf O O Hf O O Hf O O Hf O O Hf O O Hf O O Hf O Al Ti C Ti Al Ti C Ti Al Ti C Ti Al Ti C Ti Al Ti C Ti Al Ti C Ti Al Ti C Ti Al Ti C Ti", "substrate_atoms": 63, "positions_from_the_learned_potential_A": [[-3.56, 2.06, 6.91], [-3.57, -0.01, 7.71], [-1.78, 1.03, 8.44], [-3.56, -0.0, 9.84], [-1.79, 1.03, 10.59], [-3.56, 2.06, 11.31], [-1.78, 1.03, 12.78], [-3.56, 2.06, 13.51], [-3.56, 0.0, 14.24], [-3.56, 2.06, 15.69], [-3.56, 0.0, 16.42], [-1.78, 1.03, 17.14], [-3.56, 0.0, 18.6], [-1.78, 1.03, 19.33], [-3.56, 2.06, 20.05], [-1.79, 1.04, 21.57], [-3.57, 2.05, 22.18], [-3.58, -0.05, 23.0], [-3.55, 1.98, 24.46], [-3.58, -0.06, 25.15], [-1.86, 1.2, 26.36], [-5.34, -1.03, 6.91], [-0.0, 6.16, 7.71], [-3.56, 4.11, 8.44], [-5.34, 3.08, 9.84], [-3.57, -2.06, 10.59], [-0.0, 2.06, 11.31], [-3.56, -2.06, 12.78], [-5.34, -1.03, 13.51], [-0.0, 0.0, 14.24], [-5.34, -1.03, 15.69], [-0.0, 0.0, 16.42], [-3.56, -2.06, 17.14], [-0.0, 0.0, 18.6], [-3.56, 4.11, 19.33], [-5.34, -1.03, 20.05], [-3.56, 4.1, 21.52], [-5.33, -1.03, 22.19], [-5.31, -3.07, 22.99], [-0.05, 2.07, 24.53], [-5.26, 3.07, 25.1], [-3.54, 4.07, 25.87], [-1.78, 5.14, 6.91], [-1.78, 3.08, 7.71], [-5.34, 1.03, 8.44], [-1.78, 3.08, 9.84], [-0.01, 4.11, 10.59], [-1.78, 5.14, 11.31], [-0.0, 4.11, 12.78], [-1.78, -1.03, 13.51], [-1.78, 3.09, 14.24], [-1.78, -1.03, 15.69], [-1.78, 3.09, 16.42], [-0.0, 4.11, 17.14], [-1.78, 3.09, 18.6], [0.0, 4.11, 19.33], [-1.78, -1.03, 20.05], [-5.34, 1.03, 21.55], [-1.79, -1.02, 22.19], [-1.79, 3.12, 23.01], [-1.74, -0.94, 24.53], [-1.82, 3.11, 25.1], [-0.03, 4.19, 26.23], [-4.49, 2.67, 39.17], [-3.6, 1.12, 36.95], [-0.04, 4.21, 35.79], [-4.5, 2.67, 34.65], [-3.61, 1.12, 32.42], [-4.49, 2.66, 30.16], [-0.04, 4.21, 29.07], [-3.61, 1.12, 27.9], [-4.49, -0.41, 39.17], [-3.6, -1.96, 36.95], [-0.04, 1.12, 35.79], [-4.5, -0.42, 34.65], [-3.61, -1.96, 32.42], [-4.51, -0.42, 30.17], [-0.05, 1.1, 29.03], [-3.61, -1.95, 27.89], [-1.82, 4.21, 39.17], [-0.93, 2.67, 36.95], [-2.71, 2.67, 35.79], [-1.82, 4.21, 34.65], [-0.93, 2.67, 32.42], [-1.82, 4.22, 30.16], [-2.69, 2.67, 29.01], [-0.89, 2.65, 27.91], [-1.82, 1.13, 39.17], [-0.93, -0.42, 36.95], [-2.71, -0.42, 35.79], [-1.82, 1.12, 34.65], [-0.93, -0.42, 32.42], [-1.83, 1.13, 30.17], [-2.73, -0.4, 29.04], [-0.96, -0.42, 27.91]], "relaxed_positions_A": [[-3.56, 2.06, 6.91], [-3.57, -0.01, 7.71], [-1.78, 1.03, 8.44], [-3.56, -0.0, 9.84], [-1.79, 1.03, 10.59], [-3.56, 2.06, 11.31], [-1.78, 1.03, 12.78], [-3.56, 2.06, 13.51], [-3.56, 0.0, 14.24], [-3.56, 2.06, 15.69], [-3.56, 0.0, 16.42], [-1.78, 1.03, 17.14], [-3.56, 0.0, 18.6], [-1.78, 1.03, 19.33], [-3.56, 2.06, 20.05], [-1.79, 1.07, 21.54], [-3.59, 2.03, 22.22], [-3.59, -0.08, 22.93], [-3.56, 1.93, 24.38], [-3.58, -0.05, 25.3], [-2.09, 1.4, 26.39], [-5.34, -1.03, 6.91], [-0.0, 6.16, 7.71], [-3.56, 4.11, 8.44], [-5.34, 3.08, 9.84], [-3.57, -2.06, 10.59], [-0.0, 2.06, 11.31], [-3.56, -2.06, 12.78], [-5.34, -1.03, 13.51], [0.0, 0.0, 14.24], [-5.34, -1.03, 15.69], [0.0, 0.0, 16.42], [-3.56, -2.06, 17.14], [0.0, 0.0, 18.6], [-3.56, 4.11, 19.33], [-5.34, -1.03, 20.05], [-3.55, 4.08, 21.48], [-5.32, -1.03, 22.25], [-5.32, -3.08, 22.93], [-0.05, 2.02, 24.51], [-5.17, 3.01, 25.14], [-3.5, 4.04, 25.78], [-1.78, 5.14, 6.91], [-1.78, 3.08, 7.71], [-5.34, 1.03, 8.44], [-1.78, 3.08, 9.84], [-0.01, 4.11, 10.59], [-1.78, 5.14, 11.31], [0.0, 4.11, 12.78], [-1.78, -1.03, 13.51], [-1.78, 3.09, 14.24], [-1.78, -1.03, 15.69], [-1.78, 3.09, 16.42], [0.0, 4.11, 17.14], [-1.78, 3.09, 18.6], [0.0, 4.11, 19.33], [-1.78, -1.03, 20.05], [-5.35, 1.02, 21.5], [-1.8, -0.99, 22.25], [-1.78, 3.18, 23.05], [-1.74, -0.82, 24.54], [-1.76, 3.14, 25.14], [-0.05, 4.16, 26.16], [-4.51, 2.69, 39.18], [-3.63, 1.14, 36.96], [-0.07, 4.23, 35.81], [-4.52, 2.69, 34.67], [-3.63, 1.14, 32.43], [-4.51, 2.68, 30.16], [-0.07, 4.22, 29.08], [-3.63, 1.12, 27.92], [-4.51, -0.39, 39.18], [-3.63, -1.94, 36.96], [-0.07, 1.14, 35.81], [-4.52, -0.4, 34.67], [-3.63, -1.94, 32.43], [-4.52, -0.41, 30.18], [-0.08, 1.12, 29.03], [-3.65, -1.92, 27.84], [-1.84, 4.23, 39.18], [-0.96, 2.69, 36.96], [-2.74, 2.69, 35.81], [-1.85, 4.23, 34.67], [-0.96, 2.69, 32.43], [-1.86, 4.23, 30.16], [-2.72, 2.7, 29.0], [-0.9, 2.67, 27.92], [-1.84, 1.15, 39.18], [-0.96, -0.4, 36.96], [-2.74, -0.4, 35.81], [-1.85, 1.14, 34.67], [-0.96, -0.4, 32.43], [-1.85, 1.14, 30.18], [-2.74, -0.39, 29.04], [-0.96, -0.42, 27.9]], "largest_force_eV_per_A": 0.089}, "run_times": ["structure search with the learned potential PET-MAD and D3 (95 atoms): 147 s on 16 vCPUs (AMD EPYC).", "r²SCAN+rVV10 potentials and edges of a bulk crystal in our DFT code (3 atoms): 7 s on 16 vCPUs (Intel Xeon).", "HSE06 band edges of a bulk crystal in our DFT code (3 atoms): 8 s on 16 vCPUs (Intel Xeon).", "r²SCAN+rVV10 relaxation of a slab in our DFT code, 5 runs (32 to 95 atoms): 43 to 817 s each on 16 vCPUs (AMD EPYC, Intel Xeon).", "r²SCAN+rVV10 single point of a slab in our DFT code, 5 runs (32 to 95 atoms): 20 to 372 s each on 16 vCPUs (AMD EPYC, Intel Xeon)."]}